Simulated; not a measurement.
{"formula": "Ba3GdScS6", "space_group": "R-3c", "property": "magnetic ordering temperature, exchange couplings and magnons", "method": {"name": "r²SCAN+rVV10 fit to collinear orders' energies, with a classical Monte Carlo", "program": "The DFT code and UppASD 6.0.2", "known_error": "Our tests had too few crystals with such spins to give its error."}, "notes": ["These values belong to the calculated collinear order, which may well not be the real one, and another order would have others.", "The couplings are from the energies of collinear orders, with the relaxed crystal held. 10 runs were made, in cells of up to 44 atoms. The k-meshes have 8 to 27 points.", "The remaining notes are on the crystal's structure and ground state.", "The gap in r²SCAN+rVV10 is typically 20 to 30% too narrow, by our tests.", "r²SCAN+rVV10 can choose the wrong magnetic order, or give one to a crystal that really has none."], "caution": "Some of these results are doubtful; see the notes after them.", "structure": {"cell": {"a": 12.077, "c": 13.845}, "sites": [["Ba", "18e", 0.3763, 0, 0.25], ["Gd", "6a", 0, 0, 0.25], ["Sc", "6b", 0, 0, 0], ["S", "36f", 0.0241, 0.1803, 0.3856]], "relaxed_in": "r²SCAN+rVV10", "starting_structure": "a guess, made by putting other elements into another crystal's structure, and relaxing or resizing it with learned potentials"}, "values": {"curie_temperature_K": null}, "ground_state": {"method": "r²SCAN+rVV10", "program": "dft", "energy_above_hull_meV_per_atom": 0, "magnetic_order": "ferromagnetic", "kind_of_order_is_decided_in_this_method": false}, "notes_on_the_results": {"notes": ["The fit is too poor for any of the figures below to be given as a value. Such a misfit comes from couplings of more than two spins, from orbitals that are filled differently in different orders, or from longer couplings than could be fitted.", "They are fitted to E = −Σ J e·e over pairs of unit vectors, so a positive J favours parallel spins. There are 3 couplings, out to 8.4 Å, which take in those of longer bonds. Of the couplings, 1 is too small to tell from none, and taken as none. The fit misses the energies by 0.01 meV per spin, where those energies span 0.06 meV per spin. The spins are Gd 7.0 μB, by the orders' net moments.", "No coupling reaches 0.01 meV, so its spins are as good as free, and there are no values.", "The remaining notes are on the crystal's structure and ground state.", "The magnetic order is undecided, since the lowest states are too close to rank with confidence.", "The gap depends on the order: in r²SCAN+rVV10 and on the same k-points, another state, with opposed spins and no net moment, has a gap that is 0.12 eV wider."]}, "run_times": {"this_property": ["r²SCAN+rVV10 single point, 10 runs (spin-polarised): from 7 s (22 atoms, 3×3×3 k-mesh) to 40 s (44 atoms, 8 k-points) on 16 vCPUs, summing to 4.3 min."]}}